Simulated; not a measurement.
{"formula": "SnTaV3O12", "space_group": "R3c", "property": "orbital make-up of the electronic states", "method": {"name": "r²SCAN, with Löwdin's projections of the states", "program": "our DFT code", "known_error": "In our tests on 61 crystals, our DFT code and VASP agreed within 0.05 eV on a centre and 1 point on a share nine times in ten, but another choice of orbitals often changes a share by 10 to 60% of itself, and typically moves a centre by 0.1 eV, or by 0.3 for an early metal's d and 0.7 for a metal's p."}, "notes": ["Our DFT code projects the states on free atoms' orbitals, made orthogonal by Löwdin's method, and our own script averages over energy, so counts and shares are approximate.", "A shell's centre is the mean energy of the middle 80% of its filled states, over all its element's atoms, and its marks are the means around their 10% and 90% points. Its count includes its share of the bonds, so a formally empty shell has one too.", "What a shell has below the lowest energy that is counted, as in the 2s bands of N, O and F, is left out, so its count can be short.", "Energies are from the valence-band top, and states are counted down to −12 eV, or −17 for Sn 5s. A shell may have gaps between its marks, so its centre is a mean and needn't be a level. Weight in a distant band can pull a mark far out, and the centre too.", "The shares of the highest filled and the lowest empty state are means over any states that are degenerate with them. Those within 0.3 eV can differ, since a flatter band nearby can outweigh that state.", "The rest of the states lies in shells that aren't named, such as most elements' outer s, or in no orbital, as between the atoms. Most metals' empty p shells aren't projected on, so their neighbours' counts and shares take in part of that weight.", "These states are calculated without spin–orbit coupling, which would split Sn 5p and Ta 5d.", "The remaining notes are on the crystal's structure and ground state.", "In our tests on thirteen oxides of pentavalent V, the gap in r²SCAN was from 13% narrower than the measured one to 30% wider, and more often wider."], "values": {"filled_shells": {"Sn 5s": {"electrons_per_atom": 0.5, "centre_eV": -6.54, "lower_mark_eV": -6.6, "upper_mark_eV": -6.3}, "Sn 5p": {"electrons_per_atom": 0.8, "centre_eV": -4.2, "lower_mark_eV": -4.5, "upper_mark_eV": -2.3}, "Ta 5d": {"electrons_per_atom": 2.2, "centre_eV": -3.68, "lower_mark_eV": -4.9, "upper_mark_eV": -1.8}, "V 3d": {"electrons_per_atom": 2.9, "centre_eV": -3.16, "lower_mark_eV": -4.7, "upper_mark_eV": -1.9}, "O 2p": {"electrons_per_atom": 4.8, "centre_eV": -2.14, "lower_mark_eV": -4.4, "upper_mark_eV": -0.4}}, "shares_within_0.3_eV_of_the_valence_band_top_percent": {"O 2p": 98, "V 3d": 1, "the rest": 1}, "shares_within_0.3_eV_of_the_conduction_band_bottom_percent": {"V 3d": 59, "Ta 5d": 20, "O 2p": 13, "Sn 5s": 3, "Sn 5p": 1, "the rest": 5}, "shares_of_the_highest_filled_state_percent": {"O 2p": 99, "the rest": 1}, "shares_of_the_lowest_empty_state_percent": {"V 3d": 58, "Ta 5d": 20, "O 2p": 8, "Sn 5s": 5, "the rest": 8}}, "structure": {"cell": {"a": 9.192, "c": 23.598}, "sites": [["Sn", "6a", 0, 0, 0.0003], ["Ta", "6a", 0, 0, 0.2175], ["V", "18b", 0.0515, 0.3867, 0.2743], ["O", "18b", 0.032, 0.1904, 0.2616], ["O", "18b", 0.0389, 0.1976, 0.5501], ["O", "18b", 0.171, 0.473, 0.6177], ["O", "18b", 0.1777, 0.4791, 0.3315]], "relaxed_in": "r²SCAN", "starting_structure": "a guess, made by putting other elements into another crystal's structure, and relaxing or resizing it with learned potentials"}, "ground_state": {"method": "r²SCAN", "program": "our DFT code", "energy_above_hull_meV_per_atom": 0, "magnetic_order": "none"}, "run_times": {"this_property": ["Our DFT code, r²SCAN single point with density of states (34 atoms, 4×4×4 k-mesh, 8×8×8 k-mesh for the density of states): 1.8 min on 16 vCPUs (AMD EPYC)."]}}